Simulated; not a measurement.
{"material": "Pbcm PbO(100) on Fm-3m BaS(100)", "family": "junctions of semiconductors and insulators", "design": {"substrate": "BaS", "film": "PbO", "fit": 1}, "method": "One abrupt interface between two stoichiometric slabs in vacuum, at 0 K, with the film strained to the substrate. Indices are on the axes of each space group's standard setting. Each crystal was relaxed beforehand in r²SCAN+rVV10 in VASP. The learned potential PET-MAD ranked its faces and endings, and with D3 chose the arrangement, and but for magnetic metals and some other magnets set the film's thinning and inner displacements and each slab's far face, which DFT holds as they are. r²SCAN+rVV10 in our DFT code (PAW, 480 eV, dipole correction) relaxed up to 6 Å on each side of the interface, and the same atoms of each slab alone, for up to three pairs of endings. The values are those of the pair with the highest work of separation less the cost of its two cuts, which is the potential's less what the bare slabs gain in DFT. Band edges are those of the unstrained bulk crystals in HSE06, plus any spin–orbit shift from r²SCAN in VASP, lined up by the atoms' potentials in each slab's middle, and followed to the interface along any field there.", "check_against_measurements": {"summary": "The valence offsets were compared with published measurements on 103 pairs, whatever face was measured, and the conduction offsets on 40, many of them derived from measured gaps. They were 0.91 and 0.93 eV off (root mean square). Half of the valence offsets were within 0.38 eV, but 19 missed by over 1 eV, and the worst by 3.9 eV. Sorted afterwards, those with a face that is said to be made neutral by a partly filled plane, or with a warning of a field, did no better than predicting no change, and those with a gap of over 6 eV were about 1.2 eV off. The work and the dipole are unchecked. About a fifth of the library was added after this comparison: most of its magnets, ordered alloys and semimetals, every crystal of over 24 atoms, and those with Pr, Nd or a noble gas.", "properties": {"valence offset": {"bar": "missed, with a mean error in a change of 0.92 eV, against a bar of 0.35 and 1.76 for predicting no change", "least_change_taken_as_resolved": "0.95 eV"}, "conduction offset": {"bar": "missed, with a mean error in a change of 0.70 eV, against a bar of 0.35 and 1.42 for predicting no change", "least_change_taken_as_resolved": "0.95 eV"}}}, "known_limit": "Our DFT code often warns that a k-mesh, which is shifted off Γ, lacks the crystal's symmetry. For 107 bulk crystals with that warning, the HSE06 gaps were within 0.1 eV of VASP's. Its effect on the slabs is untested.", "warnings": ["Nothing tests how far the two crystals would react in time, or whether this interface could be grown. Other faces, endings or oxygen contents can give very different values."], "substrate": {"formula": "BaS", "space_group": "Fm-3m", "lattice_lengths_A": [6.388, 6.388, 6.388], "face": "(100)", "cells_in_the_ending": 1, "outer_planes_before_relaxing": "BaS, BaS at 3.2 Å", "on_the_relaxed_bare_face": "each element's outermost atom lies at a depth of 0.0 Å for Ba and 0.0 Å for S", "hse06_gap_eV": 3.07, "r2scan_rvv10_gap_without_spin_orbit_coupling_eV": 2.5, "spin_orbit_coupling_included": true, "bare_ionisation_energy_eV": 4.93, "bare_electron_affinity_eV": 1.86}, "film": {"formula": "PbO", "space_group": "Pbcm", "lattice_lengths_A": [5.915, 5.502, 4.724], "face": "(100)", "cells_in_the_ending": 1, "outer_planes_before_relaxing": "Pb₂, O₂ at 0.6 Å, O₂ at 2.2 Å, Pb₂ at 2.7 Å", "on_the_relaxed_bare_face": "each element's outermost atom lies at a depth of 0.0 Å for Pb and 0.6 Å for O", "note": "The lattice lengths are the unstrained crystal's, and the bare levels the strained film's.", "hse06_gap_eV": 2.9, "r2scan_rvv10_gap_without_spin_orbit_coupling_eV": 2.45, "spin_orbit_coupling_included": true, "bare_ionisation_energy_eV": 5.38, "bare_electron_affinity_eV": 2.48}, "fit": "4 cells of PbO(100) on 5 of BaS(100), with [001] along [011], in 102.0 Å² and 188 atoms; the film is strained by +2.6% and −4.4% in the plane and +1.5% along its normal", "values": {"valence_offset_eV": -0.08, "conduction_offset_eV": -0.25, "work_of_separation_J_per_m2": 0.31, "shortest_distance_across_A": 3.69, "interface_dipole_eV": 0.37, "alignment": "between types I and II, as the two valence edges are nearly level"}, "standard_errors": {}, "definitions": {"valence_offset_eV": "The film's valence edge less the substrate's.", "conduction_offset_eV": "The film's conduction edge less the substrate's.", "work_of_separation_J_per_m2": "The energy to part the interface into two relaxed slabs, with the film still strained.", "shortest_distance_across_A": "The shortest distance between an atom of the substrate and one of the film.", "interface_dipole_eV": "How far joining raises the film's levels against the substrate's, from where a common vacuum level puts them."}, "search": ["the learned potential PET-MAD, with D3's dispersion, relaxed 32 placings, and has a work of separation of 0.34 J/m² for this one", "BaS ends, before relaxing and in one cell of its face, in BaS, BaS at 3.2 Å", "PbO ends, before relaxing and in one cell of its face, in Pb₂, O₂ at 0.6 Å, O₂ at 2.2 Å, Pb₂ at 2.7 Å"], "other_endings": [], "bonding": "shortest distance across 3.69 Å (Pb–S, the film's atom first); contacts within 1.17 times their covalent radii and 0.7 Å of both atoms' shortest: Pb–Ba 6.9 per nm² at 3.72–4.14 Å", "structure": {"cell_A": [[4.517, 0.0, 0.0], [0.0, 22.585, 0.0], [0.0, 0.0, 53.76]], "symbols": "Ba S Ba S Ba S Ba S Ba S Ba S Ba S Ba S Ba S Ba S Ba S Ba S Ba S Ba S Ba S Ba S Ba S Ba S Ba S Ba S Ba S Ba S Ba S Ba S Ba S Ba S Ba S Ba S Ba S Ba S Pb Pb O O O O Pb Pb Pb Pb O O O O Pb Pb Pb Pb O O O O Pb Pb Pb Pb O O O O Pb Pb Pb Pb O O O O Pb Pb Pb Pb O O O O Pb Pb Pb Pb O O O O Pb Pb Pb Pb O O O O Pb Pb Pb Pb O O O O Pb Pb Pb Pb O O O O Pb Pb Pb Pb O O O O Pb Pb Pb Pb O O O O Pb Pb Pb Pb O O O O Pb Pb Pb Pb O O O O Pb Pb Pb Pb O O O O Pb Pb Pb Pb O O O O Pb Pb", "substrate_atoms": 60, "positions_from_the_learned_potential_A": [[2.26, 2.26, 6.77], [0.0, 0.0, 6.77], [0.0, 0.0, 9.91], [2.26, 2.26, 9.9], [2.26, 2.26, 13.11], [0.0, 0.0, 13.11], [0.0, 0.0, 16.31], [2.26, 2.26, 16.31], [2.25, 2.25, 19.53], [4.51, 22.58, 19.55], [4.51, 0.01, 22.73], [2.22, 2.29, 22.67], [2.26, 6.78, 6.77], [0.0, 4.52, 6.77], [0.0, 4.52, 9.91], [2.26, 6.78, 9.9], [2.26, 6.78, 13.11], [-0.0, 4.52, 13.11], [-0.0, 4.52, 16.31], [2.26, 6.78, 16.31], [2.24, 6.77, 19.5], [4.5, 4.51, 19.51], [4.45, 4.55, 22.65], [2.2, 6.8, 22.61], [2.26, 11.29, 6.77], [0.0, 9.04, 6.77], [0.0, 9.04, 9.91], [2.26, 11.3, 9.9], [2.26, 11.29, 13.11], [-0.0, 9.03, 13.11], [-0.0, 9.03, 16.31], [2.26, 11.29, 16.31], [2.26, 11.29, 19.5], [4.51, 9.03, 19.49], [4.48, 9.04, 22.61], [2.27, 11.27, 22.6], [2.26, 15.81, 6.77], [0.0, 13.55, 6.77], [0.0, 13.56, 9.91], [2.26, 15.82, 9.9], [2.26, 15.81, 13.11], [4.52, 13.55, 13.11], [4.52, 13.55, 16.31], [2.26, 15.81, 16.31], [2.27, 15.8, 19.53], [0.01, 13.55, 19.51], [0.04, 13.51, 22.66], [2.32, 15.76, 22.65], [2.26, 20.33, 6.77], [0.0, 18.07, 6.77], [0.0, 18.07, 9.91], [2.26, 20.33, 9.9], [2.26, 20.33, 13.11], [4.52, 18.07, 13.11], [4.52, 18.07, 16.31], [2.26, 20.33, 16.31], [2.27, 20.32, 19.55], [0.01, 18.07, 19.54], [0.06, 18.02, 22.71], [2.29, 20.31, 22.7], [0.79, 18.72, 46.99], [3.05, 16.0, 46.99], [0.79, 16.52, 46.37], [3.05, 18.2, 46.38], [3.05, 21.02, 44.84], [0.79, 19.35, 44.85], [3.05, 18.83, 44.23], [0.79, 21.54, 44.23], [0.79, 18.75, 40.97], [3.05, 16.05, 40.97], [0.79, 16.56, 40.35], [3.05, 18.23, 40.35], [3.05, 21.06, 38.82], [0.79, 19.39, 38.82], [3.05, 18.87, 38.2], [0.79, 21.57, 38.2], [0.79, 18.75, 34.97], [3.05, 16.05, 34.97], [0.79, 16.56, 34.35], [3.05, 18.23, 34.35], [3.05, 21.06, 32.82], [0.79, 19.39, 32.82], [3.05, 18.87, 32.2], [0.79, 21.57, 32.2], [0.77, 18.32, 28.92], [3.03, 15.61, 28.94], [0.77, 16.13, 28.33], [3.03, 17.8, 28.29], [3.03, 20.6, 26.81], [0.78, 18.94, 26.73], [3.01, 18.44, 26.16], [0.79, 21.13, 26.19], [0.79, 13.07, 46.99], [3.05, 10.36, 46.99], [0.79, 10.88, 46.37], [3.05, 12.55, 46.38], [3.05, 15.37, 44.84], [0.79, 13.71, 44.85], [3.05, 13.18, 44.23], [0.79, 15.89, 44.23], [0.79, 13.1, 40.97], [3.05, 10.4, 40.97], [0.79, 10.92, 40.35], [3.05, 12.58, 40.35], [3.05, 15.41, 38.82], [0.79, 13.74, 38.82], [3.05, 13.23, 38.2], [0.79, 15.92, 38.2], [0.79, 13.1, 34.97], [3.05, 10.4, 34.97], [0.79, 10.92, 34.35], [3.05, 12.58, 34.35], [3.05, 15.41, 32.82], [0.79, 13.74, 32.82], [3.05, 13.23, 32.2], [0.79, 15.92, 32.2], [0.78, 12.66, 28.88], [3.06, 9.95, 28.9], [0.79, 10.46, 28.27], [3.04, 12.13, 28.26], [3.02, 14.98, 26.8], [0.78, 13.31, 26.72], [3.02, 12.8, 26.14], [0.78, 15.52, 26.17], [0.79, 7.42, 46.99], [3.05, 4.71, 46.99], [0.79, 5.23, 46.37], [3.05, 6.91, 46.38], [3.05, 9.73, 44.84], [0.79, 8.06, 44.85], [3.05, 7.54, 44.23], [0.79, 10.25, 44.23], [0.79, 7.45, 40.97], [3.05, 4.76, 40.97], [0.79, 5.27, 40.35], [3.05, 6.94, 40.35], [3.05, 9.76, 38.82], [0.79, 8.09, 38.82], [3.05, 7.58, 38.2], [0.79, 10.27, 38.2], [0.79, 7.45, 34.97], [3.05, 4.76, 34.97], [0.79, 5.27, 34.35], [3.05, 6.94, 34.35], [3.05, 9.76, 32.82], [0.79, 8.09, 32.82], [3.05, 7.58, 32.2], [0.79, 10.27, 32.2], [0.81, 6.97, 28.98], [3.08, 4.25, 28.97], [0.82, 4.77, 28.33], [3.07, 6.43, 28.4], [3.06, 9.27, 26.77], [0.82, 7.61, 26.83], [3.06, 7.04, 26.22], [0.82, 9.77, 26.16], [0.79, 1.78, 46.99], [3.05, 21.65, 46.99], [0.79, 22.17, 46.37], [3.05, 1.26, 46.38], [3.05, 4.08, 44.84], [0.79, 2.41, 44.85], [3.05, 1.89, 44.23], [0.79, 4.6, 44.23], [0.79, 1.81, 40.97], [3.05, 21.69, 40.97], [0.79, 22.21, 40.35], [3.05, 1.29, 40.35], [3.05, 4.12, 38.82], [0.79, 2.45, 38.82], [3.05, 1.93, 38.2], [0.79, 4.63, 38.2], [0.79, 1.81, 34.97], [3.05, 21.69, 34.97], [0.79, 22.21, 34.35], [3.05, 1.29, 34.35], [3.05, 4.12, 32.82], [0.79, 2.45, 32.82], [3.05, 1.93, 32.2], [0.79, 4.63, 32.2], [0.8, 1.33, 28.98], [3.05, 21.21, 28.97], [0.79, 21.72, 28.35], [3.05, 0.81, 28.38], [3.07, 3.61, 26.81], [0.82, 1.95, 26.81], [3.06, 1.42, 26.21], [0.84, 4.12, 26.21]], "relaxed_positions_A": [[2.26, 2.26, 6.77], [0.0, 0.0, 6.77], [0.0, 0.0, 9.91], [2.26, 2.26, 9.9], [2.26, 2.26, 13.11], [0.0, 0.0, 13.11], [0.0, 0.0, 16.31], [2.26, 2.26, 16.31], [2.24, 2.25, 19.52], [4.51, 22.58, 19.56], [4.5, 0.01, 22.71], [2.21, 2.3, 22.7], [2.26, 6.78, 6.77], [0.0, 4.52, 6.77], [0.0, 4.52, 9.91], [2.26, 6.78, 9.9], [2.26, 6.78, 13.11], [0.0, 4.52, 13.11], [0.0, 4.52, 16.31], [2.26, 6.78, 16.31], [2.24, 6.78, 19.48], [4.5, 4.51, 19.51], [4.45, 4.56, 22.63], [2.18, 6.81, 22.62], [2.26, 11.29, 6.77], [0.0, 9.04, 6.77], [0.0, 9.04, 9.91], [2.26, 11.3, 9.9], [2.26, 11.29, 13.11], [0.0, 9.03, 13.11], [0.0, 9.03, 16.31], [2.26, 11.29, 16.31], [2.26, 11.29, 19.48], [4.51, 9.03, 19.49], [4.47, 9.05, 22.59], [2.25, 11.27, 22.6], [2.26, 15.81, 6.77], [0.0, 13.55, 6.77], [0.0, 13.56, 9.91], [2.26, 15.82, 9.9], [2.26, 15.81, 13.11], [4.52, 13.55, 13.11], [4.52, 13.55, 16.31], [2.26, 15.81, 16.31], [2.27, 15.81, 19.52], [0.01, 13.55, 19.52], [0.03, 13.51, 22.64], [2.32, 15.76, 22.67], [2.26, 20.33, 6.77], [0.0, 18.07, 6.77], [0.0, 18.07, 9.91], [2.26, 20.33, 9.9], [2.26, 20.33, 13.11], [4.52, 18.07, 13.11], [4.52, 18.07, 16.31], [2.26, 20.33, 16.31], [2.26, 20.32, 19.55], [0.01, 18.07, 19.56], [0.05, 18.01, 22.71], [2.29, 20.31, 22.74], [0.8, 18.11, 46.97], [3.06, 15.4, 46.96], [0.8, 15.92, 46.34], [3.06, 17.59, 46.35], [3.06, 20.41, 44.82], [0.79, 18.74, 44.82], [3.06, 18.22, 44.2], [0.8, 20.93, 44.2], [0.8, 18.14, 40.94], [3.05, 15.44, 40.95], [0.79, 15.95, 40.32], [3.05, 17.62, 40.32], [3.05, 20.45, 38.79], [0.79, 18.78, 38.79], [3.05, 18.26, 38.17], [0.79, 20.96, 38.17], [0.8, 18.14, 34.94], [3.05, 15.44, 34.95], [0.79, 15.95, 34.32], [3.05, 17.62, 34.32], [3.05, 20.45, 32.79], [0.79, 18.78, 32.79], [3.05, 18.26, 32.17], [0.79, 20.96, 32.17], [0.77, 18.34, 28.91], [3.03, 15.64, 28.94], [0.78, 16.16, 28.33], [3.03, 17.82, 28.29], [3.03, 20.62, 26.81], [0.78, 18.95, 26.74], [3.01, 18.46, 26.14], [0.8, 21.14, 26.18], [0.8, 12.46, 46.97], [3.06, 9.75, 46.96], [0.8, 10.27, 46.34], [3.06, 11.95, 46.35], [3.06, 14.77, 44.82], [0.79, 13.1, 44.82], [3.06, 12.58, 44.2], [0.8, 15.28, 44.2], [0.8, 12.49, 40.94], [3.05, 9.79, 40.95], [0.79, 10.31, 40.32], [3.05, 11.98, 40.32], [3.05, 14.8, 38.79], [0.79, 13.13, 38.79], [3.05, 12.62, 38.17], [0.79, 15.31, 38.17], [0.8, 12.49, 34.94], [3.05, 9.79, 34.95], [0.79, 10.31, 34.32], [3.05, 11.98, 34.32], [3.05, 14.8, 32.79], [0.79, 13.13, 32.79], [3.05, 12.62, 32.17], [0.79, 15.31, 32.17], [0.79, 12.68, 28.88], [3.06, 9.97, 28.91], [0.8, 10.49, 28.28], [3.05, 12.15, 28.26], [3.02, 15.0, 26.81], [0.79, 13.32, 26.74], [3.02, 12.82, 26.14], [0.78, 15.54, 26.17], [0.8, 6.81, 46.97], [3.06, 4.1, 46.96], [0.8, 4.62, 46.34], [3.06, 6.3, 46.35], [3.06, 9.12, 44.82], [0.79, 7.45, 44.82], [3.06, 6.93, 44.2], [0.8, 9.64, 44.2], [0.8, 6.85, 40.94], [3.05, 4.15, 40.95], [0.79, 4.66, 40.32], [3.05, 6.33, 40.32], [3.05, 9.15, 38.79], [0.79, 7.49, 38.79], [3.05, 6.97, 38.17], [0.79, 9.67, 38.17], [0.8, 6.85, 34.94], [3.05, 4.15, 34.95], [0.79, 4.66, 34.32], [3.05, 6.33, 34.32], [3.05, 9.15, 32.79], [0.79, 7.49, 32.79], [3.05, 6.97, 32.17], [0.79, 9.67, 32.17], [0.82, 6.97, 28.97], [3.08, 4.27, 28.96], [0.82, 4.78, 28.33], [3.07, 6.45, 28.38], [3.06, 9.29, 26.79], [0.83, 7.62, 26.84], [3.07, 7.07, 26.21], [0.83, 9.79, 26.18], [0.8, 1.17, 46.97], [3.06, 21.04, 46.96], [0.8, 21.56, 46.34], [3.06, 0.65, 46.35], [3.06, 3.47, 44.82], [0.79, 1.81, 44.82], [3.06, 1.28, 44.2], [0.8, 3.99, 44.2], [0.8, 1.2, 40.94], [3.05, 21.09, 40.95], [0.79, 21.6, 40.32], [3.05, 0.68, 40.32], [3.05, 3.51, 38.79], [0.79, 1.84, 38.79], [3.05, 1.33, 38.17], [0.79, 4.02, 38.17], [0.8, 1.2, 34.94], [3.05, 21.09, 34.95], [0.79, 21.6, 34.32], [3.05, 0.68, 34.32], [3.05, 3.51, 32.79], [0.79, 1.84, 32.79], [3.05, 1.33, 32.17], [0.79, 4.02, 32.17], [0.8, 1.34, 28.96], [3.05, 21.24, 28.96], [0.8, 21.74, 28.34], [3.06, 0.84, 28.36], [3.07, 3.63, 26.81], [0.83, 1.96, 26.81], [3.06, 1.44, 26.18], [0.85, 4.13, 26.21]], "largest_force_eV_per_A": 0.049}, "run_times": ["structure search with the learned potential PET-MAD and D3 (188 atoms): 286 s on 16 vCPUs (AMD EPYC).", "r²SCAN+rVV10 potentials and edges of a bulk crystal in our DFT code, 2 runs (2 to 8 atoms): 3 to 5 s each on 16 vCPUs (AMD EPYC).", "HSE06 band edges of a bulk crystal in our DFT code, 2 runs (2 to 8 atoms): 5 to 8 s each on 16 vCPUs (AMD EPYC).", "r²SCAN+rVV10 relaxation of a slab in our DFT code, 3 runs (60 to 188 atoms): 71 to 724 s each on 16 vCPUs (AMD EPYC, Intel Xeon).", "r²SCAN+rVV10 single point of a slab in our DFT code (188 atoms): 172 s on 60 vCPUs (AMD EPYC).", "r²SCAN+rVV10 single point of a slab in our DFT code, 2 runs (60 to 128 atoms): 65 to 179 s each on 16 vCPUs (AMD EPYC, Intel Xeon)."]}